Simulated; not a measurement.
{"subject": "Segregation of Cu to the Σ9 (221)[1-10] symmetric tilt boundary of Mo (bcc)", "series": ["Guests at the Σ9 (221)[1-10] symmetric tilt boundary of Mo (bcc), in which the guest changes", "Cu at the grain boundaries of Mo (bcc), in which the boundary changes", "Cu at the Σ9 (221)[1-10] symmetric tilt boundary of bcc metals, in which the host changes"], "method": "Plane-wave PAW r²SCAN, at a cutoff of 450 eV, with no spin–orbit coupling, zero-point energy or entropy. The periodic cell has 144 sites and one guest for every 0.89 nm² of the boundary, 9.5 Å from its images. Its size is fixed, and its second boundary, whose atoms are held, is 12.9 Å away. The learned potential PET-MAD proposed forms at the boundary from 30 starts. r²SCAN relaxed 7 of those forms, mostly the likeliest to be lowest. The perfect crystal, in a cell of 128 sites, was searched likewise. The starts had the guest both on sites and in holes, and an atom that it replaces goes to the perfect crystal. A guest beside a vacancy wasn't tried, and a large one may lie lower there. Relaxations ran to 0.015 eV/Å, looser than the program's default, on 4 k-points with a Gaussian smearing of 0.25 eV. Each energy is a single point on 26 k-points, at a smearing of 0.15 eV, with a search for lower electronic states, extrapolated to no smearing. In those the program solves a few k-points and interpolates to the rest, which isn't its default, and the search's trials take a coarser mesh. The other cells' meshes are about as dense. The other methods are such single points on r²SCAN's lowest structures, scaled to their own volume of Mo: PBEsol (360 eV, lengths × 0.9932) and RPBE (360 eV, lengths × 1.008). Neighbours are an element's atoms up to 1.25 times as far as its nearest. A segregation energy is a form's energy less that of the guest's lowest form in the perfect crystal, so a negative one means that the boundary binds it. Whether the guest would dissolve or precipitate isn't tested.", "known_errors": "In our tests on 14 cases in metals, twice the area moved the lowest segregation energy by 0.04 eV on average (6% of the mean size, and at most 0.20 eV), and the change in the work of separation by 0.05 eV on average (5% of the mean size, and at most 0.39 eV). Harder searches on other potentials found a form over 0.05 eV lower, in the bulk or at the boundary, in none of 40 random cases, and on the faces in 1 of 40.", "lab_check": "This sort missed its lab check, of segregation energies in metals. Differences between guests' enthalpies in one metal were off by 0.43 eV, or 139% of their measured size. The median of three of our higher-energy boundaries stood for a polycrystal. Ours is the lowest site's energy at 0 K, while a measurement is made hot, and averages over many sites.", "clean_boundary": {"method": "r²SCAN", "crystal": "bcc", "sigma": 9, "disorientation_deg": 38.94, "energy_J_m2": 2.258, "excess_volume_A": 0.25, "work_of_separation_J_m2": 4.32, "roomiest_hole_radius_A": 2.11, "roomiest_hole_radius_in_the_bulk_A": 1.76, "repeat_in_coincidence_cells": 1, "found_by": "A search of 2,427 trials on interatomic potentials, ranked by the learned PET-MAD, varied the grains' slide, the boundary's number of atoms and its repeat, at the crystal's composition. r²SCAN relaxed the lowest candidates, and this is the lowest of those that ended soundly, or the simplest that ties with it. Another form lies within 3% of its energy."}, "in_the_perfect_crystal": [{"form": "in place of Mo", "r²SCAN": {"site_without_the_guest": {"neighbours": "14 Mo at a mean 2.91 Å", "Voronoi_volume_A3": 15.6}, "guest_to_neighbours_A": {"Mo": [2.74, 2.75, 2.75, 2.75, 2.75, 2.75, 2.75, 2.75, 3.1, 3.1, 3.1, 3.1, 3.1, 3.1]}, "guest_Voronoi_volume_A3": 15.7, "largest_move_of_the_host_A": 0.05, "guest_Bader_charge_e": -0.36}}], "at_the_boundary": [{"form": "in place of Mo, 0.5 Å from the plane (the tightest site)", "such_places_per_nm2": 3.36, "r²SCAN": {"site_without_the_guest": {"neighbours": "10 Mo at a mean 2.74 Å", "Voronoi_volume_A3": 14.9}, "guest_to_neighbours_A": {"Mo": [2.41, 2.44, 2.53, 2.71, 2.74, 2.74, 2.81, 2.81, 2.84, 2.84]}, "guest_Voronoi_volume_A3": 14.2, "largest_move_of_the_host_A": 0.1, "guest_Bader_charge_e": -0.63, "segregation_energy_eV": -1.52}}, {"form": "interstitial, 0.8 Å from the plane", "such_places_per_nm2": 3.36, "r²SCAN": {"nearest_site_of_the_clean_cell_A": 1.78, "guest_to_neighbours_A": {"Mo": [2.33, 2.41, 2.45, 2.73, 2.73, 2.75, 2.75, 2.75, 2.79, 2.79]}, "guest_Voronoi_volume_A3": 13.6, "largest_move_of_the_host_A": 0.55, "guest_Bader_charge_e": -0.64, "segregation_energy_eV": -1.08}}, {"form": "in place of Mo, 0.8 Å from the plane", "such_places_per_nm2": 3.36, "r²SCAN": {"site_without_the_guest": {"neighbours": "11 Mo at a mean 2.83 Å", "Voronoi_volume_A3": 16.2}, "guest_to_neighbours_A": {"Mo": [2.51, 2.53, 2.65, 2.76, 2.76, 2.8, 2.87, 2.93, 2.93, 2.96, 2.96]}, "guest_Voronoi_volume_A3": 15.7, "largest_move_of_the_host_A": 0.11, "guest_Bader_charge_e": -0.58, "segregation_energy_eV": -1.04}}, {"form": "in place of Mo, 1.8 Å from the plane", "such_places_per_nm2": 3.36, "r²SCAN": {"site_without_the_guest": {"neighbours": "7 Mo at a mean 2.68 Å", "Voronoi_volume_A3": 16.2}, "guest_off_that_site_A": 0.38, "guest_to_neighbours_A": {"Mo": [2.4, 2.48, 2.48, 2.68, 2.69, 2.81, 2.81, 2.9, 2.9]}, "guest_Voronoi_volume_A3": 15.0, "largest_move_of_the_host_A": 0.34, "guest_Bader_charge_e": -0.55, "segregation_energy_eV": -0.94}}, {"form": "in place of Mo, 1.8 Å from the plane", "such_places_per_nm2": 3.36, "r²SCAN": {"site_without_the_guest": {"neighbours": "11 Mo at a mean 2.80 Å", "Voronoi_volume_A3": 15.4}, "guest_to_neighbours_A": {"Mo": [2.48, 2.51, 2.68, 2.7, 2.79, 2.79, 2.91, 2.91, 2.95, 2.97, 2.97]}, "guest_Voronoi_volume_A3": 15.7, "largest_move_of_the_host_A": 0.72, "guest_Bader_charge_e": -0.55, "segregation_energy_eV": -0.81}}, {"form": "near a site of Mo, whose atom it has pushed into a hole, 1.8 Å from the plane", "such_places_per_nm2": 3.36, "r²SCAN": {"site_without_the_guest": {"neighbours": "13 Mo at a mean 3.01 Å", "Voronoi_volume_A3": 18.6}, "guest_off_that_site_A": 0.88, "guest_to_neighbours_A": {"Mo": [2.31, 2.41, 2.43, 2.72, 2.72, 2.75, 2.75, 2.88, 2.88]}, "guest_Voronoi_volume_A3": 14.1, "largest_move_of_the_host_but_for_the_pushed_atom_A": 0.25, "guest_Bader_charge_e": -0.61, "segregation_energy_eV": -0.71}}, {"form": "in place of Mo, 1.0 Å from the plane (the roomiest site)", "such_places_per_nm2": 3.36, "r²SCAN": {"site_without_the_guest": {"neighbours": "13 Mo at a mean 3.01 Å", "Voronoi_volume_A3": 18.6}, "guest_to_neighbours_A": {"Mo": [2.74, 2.74, 2.8, 2.8, 2.85, 2.87, 3.05, 3.06, 3.06, 3.08, 3.22, 3.22]}, "guest_Voronoi_volume_A3": 18.6, "largest_move_of_the_host_A": 0.06, "guest_Bader_charge_e": -0.24, "segregation_energy_eV": -0.24}}], "lowest_form": {"segregation_energy_eV": {"r²SCAN": -1.52, "PBEsol": -1.37, "RPBE": -1.27}, "agreement": "The methods agree on the sign. In r²SCAN, PBEsol and RPBE the boundary binds the guest. They span 0.25 eV, or 16% of the largest."}, "cohesion": {"method": "The cell is parted at the weakest cut that was found for the clean boundary (others may be as weak) by 13 Å of vacuum, with a dipole correction, and relaxed. The change in the work of separation is the guest's energy on the faces less that in its lowest form at the boundary (Rice and Wang's measure), so a positive one strengthens it and a negative one embrittles it. This is ideal brittle parting, with no plasticity, and it matters only as far as the guest gathers there. r²SCAN relaxed 3 of the potential's forms on the faces. Some places that would also draw an added Mo atom out of the perfect crystal aren't counted for an added guest.", "lab_check": "This sort passed its lab check, of the sign of a guest's effect on cohesion in metals. Most of those measurements are loose, and the size of the change is unchecked.", "with_the_guest_in_its_lowest_form_on_or_just_under_either_face": {"form": "in place of Mo, in the outermost plane of a face", "r²SCAN": {"site_without_the_guest": {"neighbours": "6 Mo at a mean 2.73 Å"}, "guest_to_neighbours_A": {"Mo": [2.46, 2.72, 2.72, 2.76, 2.93, 2.95, 2.95]}, "largest_move_of_the_host_A": 0.1, "guest_Bader_charge_e": -0.39, "change_in_work_function_eV": 0.12, "segregation_energy_eV": -1.58}, "change_in_work_of_separation_eV_per_guest": {"r²SCAN": -0.06, "PBEsol": -0.21, "RPBE": -0.29}, "at_this_coverage": {"r²SCAN": {"J_m2": -0.01, "percent_of_the_clean_work": -0.2}}, "agreement": "The methods agree on the sign. In r²SCAN, PBEsol and RPBE it lowers the work of separation of the boundary. They span 0.23 eV, or 79% of the largest."}, "with_the_guest_left_where_that_cut_finds_it": "the same form"}, "structure": {"about": "The lowest form at the boundary, relaxed in r²SCAN, in Å, from the guest outwards. The boundary is normal to z.", "cell": [[6.684, 6.684, 0.0], [-6.684, 6.684, 0.0], [0.0, 0.0, 25.712]], "atoms": "Cu 0.00 0.00 0.00; Mo 0.00 0.67 -2.31; Mo 0.00 0.88 2.28; Mo 0.00 -2.20 1.26; Mo 0.00 -2.39 -1.27; Mo 2.25 1.56 0.04; Mo -2.25 1.56 0.04; Mo 2.16 -0.90 -1.56; Mo -2.16 -0.90 -1.56; Mo 2.16 -0.67 1.71; Mo -2.17 -0.67 1.71; Mo 0.00 3.00 0.43; Mo 2.21 2.11 -2.70; Mo -2.21 2.11 -2.70; Mo 0.00 -1.40 3.84; Mo 0.00 -1.59 -3.77; Mo 2.22 2.32 2.72; Mo -2.22 2.32 2.72; Mo 2.24 -3.60 0.42; Mo -2.24 -3.60 0.42; Mo 4.45 0.05 0.01; Mo -4.45 0.05 0.01; Mo 0.00 3.61 -3.19; Mo -2.23 -0.12 -4.28; Mo 2.23 -0.12 -4.28; Mo 2.22 0.10 4.34; Mo -2.22 0.10 4.34; Mo 2.23 -2.87 3.27; Mo -2.23 -2.87 3.27; Mo -2.23 -3.07 -3.20; Mo 2.23 -3.07 -3.20; Mo 0.00 1.38 -4.82; Mo 0.00 3.81 3.27; Mo -2.25 4.31 -1.29; Mo 2.25 4.31 -1.29; Mo -4.46 0.70 -2.32; Mo 4.46 0.70 -2.32; Mo 4.46 0.88 2.32; Mo -4.46 0.88 2.32; Mo 0.00 -5.11 0.03; Mo 0.00 1.59 4.87; Mo 4.46 -2.20 1.28; Mo -4.46 -2.20 1.28; Mo 0.00 -4.36 2.73; Mo 0.00 -4.56 -2.73; Mo 0.00 5.77 -1.62; Mo 4.44 -1.40 3.83; Mo -4.45 -1.40 3.83; Mo -4.44 -1.60 -3.76; Mo 4.44 -1.60 -3.76; Mo 0.00 6.00 1.75; Mo 0.00 -0.86 -6.38; Mo -2.22 2.85 -5.34; Mo 2.22 2.85 -5.34; Mo 0.00 -0.63 6.45; Mo 0.00 -3.60 5.38; Mo 0.00 -3.83 -5.34; Mo 2.22 3.08 5.39; Mo -2.23 3.08 5.39; Mo 2.23 -2.12 5.91; Mo -2.23 -2.12 5.92; Mo 2.23 -2.34 -5.86; Mo -2.23 -2.34 -5.86; Mo 4.45 1.38 -4.83; Mo -4.45 1.38 -4.83; Mo 4.45 1.60 4.86; Mo -4.46 1.60 4.86; Mo 0.00 4.35 -5.86; Mo 2.23 0.63 -6.92; Mo -2.23 0.63 -6.92; Mo 2.23 0.85 6.97; Mo -2.23 0.85 6.97; Mo 0.00 4.56 5.91; Mo 0.00 2.12 -7.44; Mo -4.45 -0.86 -6.39; Mo 4.45 -0.86 -6.39; Mo 0.00 6.56 -4.29; Mo 0.00 2.35 7.49; Mo 4.45 -0.63 6.45; Mo -4.45 -0.63 6.45; Mo 0.00 -6.59 4.35; Mo 0.00 -2.86 8.01; Mo 0.00 -3.08 -7.98; Mo 2.23 -1.59 -8.49; Mo -2.23 -1.59 -8.49; Mo -4.45 2.12 -7.44; Mo 4.45 2.12 -7.44; Mo 2.22 -4.33 7.49; Mo -2.23 -4.33 7.49; Mo 2.23 -1.36 8.56; Mo -2.23 -1.36 8.56; Mo 0.00 -0.09 -9.00; Mo 2.23 3.60 -7.97; Mo -2.23 3.60 -7.97; Mo 0.00 0.12 9.07; Mo 0.00 -5.83 6.98; Mo -2.23 3.82 8.01; Mo 2.23 3.83 8.01; Mo 0.00 -6.05 -6.92; Mo 0.00 5.09 -8.49; Mo -2.23 1.38 -9.56; Mo 2.23 1.38 -9.56; Mo 2.23 1.60 9.63; Mo -2.23 1.60 9.63; Mo 4.45 -0.09 -9.00; Mo -4.46 -0.09 -9.00; Mo 0.00 5.32 8.55; Mo 4.45 0.12 9.07; Mo -4.46 0.12 9.07; Mo 0.00 2.86 -10.12; Mo 0.00 3.09 10.12; Mo 0.00 -2.17 10.53; Mo 0.00 -2.38 -10.53; Mo 0.00 -5.09 9.63; Mo 0.00 -5.30 -9.56; Mo 2.23 -3.60 10.12; Mo -2.23 -3.60 10.12; Mo -2.23 -3.82 -10.12; Mo 2.23 -3.82 -10.12; Mo 2.23 -0.81 -11.09; Mo -2.23 -0.81 -11.09; Mo 2.23 -0.55 11.25; Mo -2.23 -0.55 11.25; Mo 0.00 0.92 11.55; Mo 2.23 4.31 -10.53; Mo -2.23 4.31 -10.53; Mo 0.00 0.70 -11.59; Mo 4.46 -2.17 10.53; Mo -4.46 -2.17 10.53; Mo 4.46 0.92 11.55; Mo -4.46 0.92 11.55; Mo 4.46 0.70 -11.59; Mo -4.46 0.70 -11.59; Mo 0.00 5.87 -11.09; Mo 2.23 2.11 -12.40; Mo -2.23 2.11 -12.40; Mo 0.00 6.13 11.25; Mo 0.00 -1.55 -12.85; Mo 0.00 -4.58 -12.40; Mo 0.00 3.62 -12.82; Mo 2.23 -3.06 -12.82; Mo -2.23 -3.06 -12.82; Mo 4.46 -1.55 -12.85; Mo -4.46 -1.55 -12.85"}, "run_times": ["relaxations with the learned potential PET-MAD, which propose the guest's sites, 3 runs (128 to 144 atoms): 68 to 152 s each on 16 vCPUs (AMD EPYC, Intel Xeon).", "r²SCAN relaxation, 15 runs (128 to 145 atoms): 177 to 3,135 s each on 8 vCPUs (AMD EPYC, Intel Xeon).", "r²SCAN single point, with a search for lower electronic states, in the DFT code, 9 runs (128 to 145 atoms): 340 to 4,457 s each on 16 vCPUs (AMD EPYC, Intel Xeon).", "r²SCAN single point, with a search for lower electronic states, in the DFT code, 2 runs (128 to 144 atoms): 45 to 76 s each on one H100.", "PBEsol stresses of the perfect crystal, for its lattice, in the DFT code (1 atoms): 5 s on 16 vCPUs (AMD EPYC).", "PBEsol single point, with a search for lower electronic states, in the DFT code, 2 runs (128 atoms): 23 to 25 s each on one H200.", "RPBE stresses of the perfect crystal, for its lattice, in the DFT code (1 atoms): 4 s on 16 vCPUs (AMD EPYC).", "RPBE single point, with a search for lower electronic states, in the DFT code, 5 runs (128 to 144 atoms): 21 to 42 s each on one H100.", "RPBE single point, with a search for lower electronic states, in the DFT code (128 atoms): 15 s on one H200.", "PBEsol single point, with a search for lower electronic states, in the DFT code, 4 runs (144 atoms): 23 to 37 s each on one H100.", "r²SCAN relaxation, in which at least one calculation stopped for want of memory: 480 s on 8 vCPUs (AMD EPYC).", "r²SCAN relaxation (144 atoms): 19 s on one H200.", "r²SCAN relaxation, 4 runs (144 atoms): 16 to 28 s each on one H100.", "r²SCAN single point, with a search for lower electronic states, in the DFT code (144 atoms): 61 s on one H200."]}